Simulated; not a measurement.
{"series": "Adsorption of the methylaluminium chlorides on Mo(110), with half a layer of O in threefold hollows (2×1)", "what_changes": "the number of Cl", "about": "These values are gathered from the members' own records, and the series may have further members that aren't given here. A pair of members is compared in the methods that have both. The methods disagree on it if two put it in opposite orders, each by more than any stated margin, and it's otherwise too close to tell if one is within that margin. Signs are counted likewise. A percentage is null where the mean size is within the margin. Agreement between methods doesn't show that they're right.", "quantities": [{"quantity": "adsorption energy, in eV", "methods_and_checks": ["Plane-wave PAW DFT, with one adsorbate in a periodic slab's cell. A learned potential proposed the poses, r²SCAN+rVV10 relaxed the best, and the other functionals took its lowest structure, which they relaxed again on metals and left as it was elsewhere, so another form may be lower in them. Each value is for the lowest structure found in which the adsorbate stays whole, counted from the clean slab and the free adsorbate, and is negative for binding. A member that reacted in every start, or in effect in its lowest structure, is missing. Reactions weren't searched for and no barrier was calculated, so a member with no remark on a lower product may be only metastable too. Members can also differ in their cell, as each one's coverage shows, and unlike surfaces in their slab's thickness and in how fully they're ended."], "members": [{"member": "AlMe3", "note": "0.9 per nm²; Al bonded to the surface's O at 1.85 Å; counted from the monomer, though its vapour can be largely dimers; the search also met a lower product of a reaction, at -2.70 eV in r²SCAN+rVV10; its class is unchecked against measurements", "r²SCAN+rVV10": -1.51, "rev-vdW-DF2": -1.26}, {"member": "AlMe2Cl", "note": "0.9 per nm²; Al bonded to the surface's O at 1.83 Å; counted from the monomer, though its vapour can be largely dimers; the search also met a lower product of a reaction, at -2.75 eV in r²SCAN+rVV10; its class is unchecked against measurements", "r²SCAN+rVV10": -2.13, "rev-vdW-DF2": -1.86, "vdW-DF2": -1.55}, {"member": "AlCl3", "note": "0.9 per nm²; Al bonded to the surface's O at 1.78 Å; counted from the monomer, though its vapour can be largely dimers; the search also met a lower product of a reaction, at -2.97 eV in r²SCAN+rVV10; its class is unchecked against measurements", "r²SCAN+rVV10": -2.22, "rev-vdW-DF2": -1.94, "vdW-DF2": -1.67}], "agreement": {"margin": 0.05, "all methods": {"on_each_member's_sign": {"agree": 3, "disagree": 0}, "on_each_pair's_order": {"agree": 3, "disagree": 0}}, "rev-vdW-DF2 against r²SCAN+rVV10": {"on_each_member's_sign": {"agree": 3, "disagree": 0}, "on_each_pair's_order": {"agree": 3, "disagree": 0}, "mean_difference": 0.267, "mean_absolute_difference_as_percent_of_the_mean_size": 13.7, "mean_absolute_difference_in_changes_between_members_as_percent_of_their_mean_size": 4.2}, "vdW-DF2 against r²SCAN+rVV10": {"on_each_member's_sign": {"agree": 2, "disagree": 0}, "on_each_pair's_order": {"agree": 1, "disagree": 0}, "mean_difference": 0.565, "mean_absolute_difference_as_percent_of_the_mean_size": 26.0, "mean_absolute_difference_in_changes_between_members_as_percent_of_their_mean_size": 33.3}}}]}